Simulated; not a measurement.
{"property": "how strain changes a point defect's energies", "host": "bixbyite Sc2O3", "formula": "Sc2O3", "defect": "Al on a site of Sc paired with Zr on a site of Sc", "symbol": "Al_Sc–Zr_Sc", "method": "Plane-wave PAW DFT, in a supercell of 160 sites with one k-point away from Γ, Gaussian smearing of 0.01 eV and no symmetry, at 0 K and without vibrations, dispersion or spin–orbit coupling. Each charge starts from its own lowest site, structure and spin, which a search of many sites, rebonded shapes and random moves had found in r²SCAN and HSE06, without strain and with an older build. HSE06 relaxed the atoms to 0.005 eV/Å without strain, and to 0.01 at each strain of the series. DD-r²SCAN and r²SCAN each moved the atoms again, without strain. Each method has its own lattice and elastic constants, and its cutoff's middle is 510 eV in HSE06, 570 eV in DD-r²SCAN and 570 eV in r²SCAN. DD-r²SCAN is a dielectric-dependent global hybrid on r²SCAN, whose 23.5% of exact exchange is the inverse of r²SCAN's optical permittivity. Each relaxed cell was searched for lower electronic states, with an open shell's net spin held. A strained one starts from the unstrained structure and magnetic order, so another form may come lower under strain. Dipoles come from the stress less the perfect supercell's, averaged over the defect's own symmetry. Charged formation energies have Kumagai and Oba's correction, with r²SCAN's static permittivity and its slope in the strain. Their dipoles take the band edge's own slope, in place of the program's estimated offset.", "known_error": "Against measurements, and as a share of their mean size, HSE06 missed the volumes of 12 dopants in Si, Ge, GaAs and diamond by 20% on average, the pressure shifts of 16 levels in Si, Ge, GaAs and InP by 19%, and the traceless dipoles of 6 defects in Si and diamond by 26%, with every clear sign right. Most of those levels' shifts are largely the band's own. No other host was checked, and so no oxide or nitride.", "definitions": "Strain and stress are positive in tension. The conventional cell's a lies along x and its b in the plane of x and y, and tensors are listed as xx, yy, zz, yz, xz and xy. The elastic dipole is minus the formation energy's slope in the strain, with the atoms' chemical potentials fixed. The relaxation volume is that energy's slope in the pressure, where 1 Å³ is 6.24 meV/GPa. It's the crystal's change of volume at a fixed number of sites. An atom's listed neighbours are only its nearest, and may leave out bonds that are over about a tenth longer. A charged defect's values depend on where its electrons go, and have the Fermi level tied to the valence band's top unless they name the conduction band. Where a strain splits either edge, dipoles and slopes take its mean, while the series takes the highest valence state and the lowest conduction one. Under biaxial strain the crystal is a film on the named plane with a free face, and under uniaxial stress a bar along the named direction with free sides, both by linear elasticity. Slopes are for the printed orientation under each equivalent plane or direction. The series takes at each sign the one that lowers the energy most, as if the defect could turn. Each charge is oriented and turned by itself, so the difference of two charges' printed slopes needn't be a level's. The values hold only for the printed form and its copies under the host's symmetry. Any form on an unlike site or along an unlike bond wasn't strained, though it can lie close in energy and have slopes of the other sign.", "notes": ["All the methods share a supercell and k-point that needn't have the host's symmetry. Where an unpaired electron has nearly equal orbitals to choose from, that can pick one or turn the dipole."], "host_crystal": {"space_group": "Ia-3", "a_b_c_Å": {"HSE06": [9.825, 9.825, 9.825], "DD-r²SCAN": [9.799, 9.799, 9.799], "r²SCAN": [9.834, 9.834, 9.834]}, "volume_per_atom_Å3": {"HSE06": 11.85, "DD-r²SCAN": 11.76, "r²SCAN": 11.89}, "bulk_modulus_GPa": {"HSE06": 182, "DD-r²SCAN": 192, "r²SCAN": 182}, "elastic_constants_in_HSE06_GPa": {"C11": 292, "C12": 128, "C44": 95}, "band_gap_eV": {"HSE06": 5.71, "DD-r²SCAN": 6.73, "r²SCAN": 4.44}, "gap_under_pressure_meV_per_GPa": {"HSE06": 8.1, "DD-r²SCAN": 8.1, "r²SCAN": 8.3}, "dipole_to_add_per_unit_charge_for_the_conduction_band_in_HSE06_eV": [1.5, 1.5, 1.5, 0.0, 0.0, 0.0]}, "states": [{"charge": 1, "net_spin_μB": 0, "structure_in_HSE06": {"point_group_within_0.1_Å": "1", "in_words": "One Al has 6 O at 1.95 to 2.02 Å, and lies on a site of Sc, which in the perfect crystal has 6 neighbours at a mean 2.12 Å. One Zr has 6 O at 2.06 to 2.15 Å, and lies on a site of Sc, which in the perfect crystal has 6 neighbours at a mean 2.12 Å.", "nearest_atoms_Å": ["Al -1.23 0.00 -1.41", "Zr 1.23 0.00 1.41", "O -2.50 -0.82 -2.63", "O 0.03 -1.29 -2.22", "O -0.38 1.25 -2.67", "O -2.03 -1.23 -0.09", "O -2.44 1.30 -0.56", "O 0.10 0.82 -0.13", "O 2.31 -0.91 -0.09", "O -0.25 -1.26 2.13", "O 2.73 1.27 2.11", "O 0.08 1.40 2.54", "O 2.40 -1.38 2.57"]}, "Bader_charges_and_volumes_in_HSE06": "Al +2.58 e and 3.5 Å³; Zr +2.68 e and 10.2 Å³; the perfect host's O -1.43 e and 14.1 Å³; the perfect host's Sc +2.14 e and 8.4 Å³", "elastic_dipole_eV": {"HSE06": [-7.6, -7.7, -7.7, -0.5, 0.4, -0.6], "DD-r²SCAN": [-8.1, -8.2, -8.2, -0.5, 0.4, -0.7], "r²SCAN": [-7.3, -7.5, -7.4, -0.4, 0.3, -0.5]}, "relaxation_volume_Å3": {"HSE06": -6.7, "DD-r²SCAN": -6.8, "r²SCAN": -6.5}, "relaxation_volume_with_the_Fermi_level_at_the_conduction_band_Å3": {"HSE06": -5.4, "DD-r²SCAN": -5.5, "r²SCAN": -5.2}, "slopes_of_the_formation_energy": {"meV_per_%_of_biaxial_strain": {"(0 0 1)": {"HSE06": 86, "DD-r²SCAN": 90, "r²SCAN": 81}, "(0 1 0)": {"HSE06": 85, "DD-r²SCAN": 89, "r²SCAN": 79}, "(1 0 0)": {"HSE06": 88, "DD-r²SCAN": 92, "r²SCAN": 83}}, "meV_per_%_of_strain_under_uniaxial_stress": {"[1 1 0], [0 1 1]": {"HSE06": 40, "DD-r²SCAN": 42, "r²SCAN": 37}, "[1 -1 0]": {"HSE06": 25, "DD-r²SCAN": 26, "r²SCAN": 24}, "[1 0 -1]": {"HSE06": 38, "DD-r²SCAN": 39, "r²SCAN": 34}, "[1 0 1], [0 1 -1]": {"HSE06": 27, "DD-r²SCAN": 29, "r²SCAN": 27}}}}, {"charge": 0, "net_spin_μB": 1, "structure_in_HSE06": {"point_group_within_0.04_Å": "1", "in_words": "One Zr has 6 O at 2.06 to 2.22 Å, and lies 0.18 Å from a site of Sc, which in the perfect crystal has 6 neighbours at a mean 2.12 Å. One Al has 6 O at 1.92 to 2.02 Å, and lies on a site of Sc, which in the perfect crystal has 6 neighbours at a mean 2.12 Å. The largest moments, in μB, are 0.33 on Zr.", "nearest_atoms_Å": ["Al 1.07 -1.18 -0.06", "Zr -1.07 1.18 0.06", "O -0.17 -0.38 1.16", "O 2.33 -1.97 -1.30", "O 1.89 -2.39 1.23", "O -0.20 -2.45 -0.91", "O 2.30 0.15 0.78", "O 0.18 0.09 -1.34", "O -2.56 0.25 -1.02", "O -2.58 2.48 0.80", "O 0.08 2.42 1.35", "O -0.38 2.78 -1.32"]}, "Bader_charges_and_volumes_in_HSE06": "Zr +2.36 e and 12.8 Å³; Al +2.58 e and 3.4 Å³", "elastic_dipole_eV": {"HSE06": [-5.9, -5.7, -6.4, -0.9, -0.1, -0.3], "DD-r²SCAN": [-6.3, -6.1, -6.9, -0.8, 0.1, -0.4], "r²SCAN": [-5.7, -5.4, -6.0, -0.8, 0.0, -0.5]}, "relaxation_volume_Å3": {"HSE06": -5.2, "DD-r²SCAN": -5.3, "r²SCAN": -5.0}, "slopes_of_the_formation_energy": {"meV_per_%_of_biaxial_strain": {"(0 0 1)": {"HSE06": 60, "DD-r²SCAN": 62, "r²SCAN": 56}, "(0 1 0)": {"HSE06": 73, "DD-r²SCAN": 77, "r²SCAN": 68}, "(1 0 0)": {"HSE06": 68, "DD-r²SCAN": 73, "r²SCAN": 63}}, "meV_per_%_of_strain_under_uniaxial_stress": {"[1 1 0], [1 0 -1]": {"HSE06": 27, "DD-r²SCAN": 30, "r²SCAN": 27}, "[1 -1 0]": {"HSE06": 19, "DD-r²SCAN": 18, "r²SCAN": 15}, "[1 0 1]": {"HSE06": 29, "DD-r²SCAN": 29, "r²SCAN": 26}, "[0 1 -1]": {"HSE06": 14, "DD-r²SCAN": 18, "r²SCAN": 15}, "[0 1 1]": {"HSE06": 38, "DD-r²SCAN": 38, "r²SCAN": 34}}}}, {"charge": -1, "net_spin_μB": 0, "structure_in_HSE06": {"point_group_within_0.1_Å": "1", "in_words": "One Zr has 5 O at 2.06 to 2.22 Å and 1 O at 2.37 Å, and lies 0.27 Å from a site of Sc, which in the perfect crystal has 6 neighbours at a mean 2.12 Å. One Al has 6 O at 1.90 to 2.00 Å, and lies on a site of Sc, which in the perfect crystal has 6 neighbours at a mean 2.12 Å. The host's other largest moves are O by 0.32 Å.", "nearest_atoms_Å": ["Al 1.10 -1.16 -0.10", "Zr -1.10 1.16 0.10", "O -0.11 -0.39 1.14", "O 2.35 -1.95 -1.33", "O 1.92 -2.38 1.20", "O 0.20 0.11 -1.36", "O -0.18 -2.44 -0.95", "O 2.34 0.18 0.74", "O -2.53 0.30 -1.12", "O -2.53 2.57 0.72", "O 0.11 2.44 1.31", "O -0.34 2.85 -1.38"]}, "Bader_charges_and_volumes_in_HSE06": "Zr +1.98 e and 14.6 Å³; Al +2.58 e and 3.4 Å³", "elastic_dipole_eV": {"HSE06": [-3.1, -2.2, -2.8, -2.0, -0.8, -0.7], "DD-r²SCAN": [-3.5, -2.6, -3.2, -2.0, -0.7, -0.7], "r²SCAN": [-3.1, -2.3, -2.8, -1.8, -0.6, -0.9]}, "relaxation_volume_Å3": {"HSE06": -2.4, "DD-r²SCAN": -2.6, "r²SCAN": -2.4}, "relaxation_volume_with_the_Fermi_level_at_the_conduction_band_Å3": {"HSE06": -3.7, "DD-r²SCAN": -3.9, "r²SCAN": -3.7}, "slopes_of_the_formation_energy": {"meV_per_%_of_biaxial_strain": {"(0 0 1)": {"HSE06": 29, "DD-r²SCAN": 33, "r²SCAN": 29}, "(0 1 0)": {"HSE06": 39, "DD-r²SCAN": 44, "r²SCAN": 39}, "(1 0 0)": {"HSE06": 23, "DD-r²SCAN": 27, "r²SCAN": 23}}, "meV_per_%_of_strain_under_uniaxial_stress": {"[1 1 0]": {"HSE06": 20, "DD-r²SCAN": 22, "r²SCAN": 23}, "[1 -1 0]": {"HSE06": 2, "DD-r²SCAN": 4, "r²SCAN": -1}, "[1 0 -1]": {"HSE06": 6, "DD-r²SCAN": 8, "r²SCAN": 7}, "[1 0 1]": {"HSE06": 24, "DD-r²SCAN": 25, "r²SCAN": 23}, "[0 1 -1]": {"HSE06": -17, "DD-r²SCAN": -15, "r²SCAN": -14}, "[0 1 1]": {"HSE06": 34, "DD-r²SCAN": 35, "r²SCAN": 31}}}}], "levels": [{"transition": "(+1/0)", "notes": ["These charges' lowest forms are different centres, on unlike sites, along unlike axes or with their parts exchanged. So this level and its shifts hold only if the defect can move from one to the other."], "above_the_valence_band_eV": {"HSE06": 5.1, "DD-r²SCAN": 5.66, "r²SCAN": 4.25}, "growth_of_its_distance_from_the_valence_band_meV_per_GPa": {"HSE06": 9, "DD-r²SCAN": 9, "r²SCAN": 9}, "growth_of_its_distance_from_the_conduction_band_meV_per_GPa": {"HSE06": -1, "DD-r²SCAN": -1, "r²SCAN": -1}}, {"transition": "(0/-1)", "above_the_valence_band_eV": {"HSE06": 5.15, "DD-r²SCAN": 5.82, "r²SCAN": 4.33}, "growth_of_its_distance_from_the_valence_band_meV_per_GPa": {"HSE06": 18, "DD-r²SCAN": 17, "r²SCAN": 16}, "growth_of_its_distance_from_the_conduction_band_meV_per_GPa": {"HSE06": -10, "DD-r²SCAN": -9, "r²SCAN": -8}}], "agreement_of_the_methods": "Each of the defect's volumes and slopes has 3 methods. Of the 31 that aren't close to zero, they agree on every sign, and their range is a median 11% of the largest size. They agree on the order of the charges' volumes.", "series_in_HSE06": {"hydrostatic_pressure": {"volume_change_%": [-1.5, 0.0, 1.5], "pressure_GPa": [2.83, 0.0, -2.64], "band_gap_eV": [5.734, 5.712, 5.69], "charge_+1": {"change_in_formation_energy_meV": [-117, 0, 112], "the_same_at_the_conduction_band_meV": [-95, 0, 90], "mean_distance_from_Al_to_its_6_nearest_O_Å": [1.965, 1.976, 1.986], "mean_distance_from_Zr_to_its_6_nearest_O_Å": [2.089, 2.096, 2.103]}, "charge_0": {"change_in_formation_energy_meV": [-92, 0, 87], "mean_distance_from_Zr_to_its_6_nearest_O_Å": [2.129, 2.137, 2.145], "mean_distance_from_Al_to_its_6_nearest_O_Å": [1.956, 1.967, 1.977]}, "charge_-1": {"change_in_formation_energy_meV": [-44, 0, 38], "mean_distance_from_Zr_to_its_5_nearest_O_Å": [2.12, 2.126, 2.133], "mean_distance_from_Al_to_its_6_nearest_O_Å": [1.953, 1.964, 1.974]}, "(+1/0)_between_different_centres_above_the_valence_band_eV": [5.123, 5.098, 5.073], "(0/-1)_above_the_valence_band_eV": [5.202, 5.154, 5.104]}, "biaxial_strain_on_(0 0 1)_unless_another_is_named": {"strain_%": [-2.0, -1.0, 0.0, 1.0, 2.0], "stress_GPa": [-6.55, -3.17, 0.0, 2.97, 5.76], "volume_change_per_unit_strain": 1.13, "band_gap_eV": [5.673, 5.697, 5.712, 5.649, 5.582], "rise_of_the_valence_top_beyond_its_mean_slope_meV": [67, 31, 0, 46, 92], "charge_+1": {"plane": ["(1 0 0)", "(1 0 0)", null, "(0 1 0)", "(0 1 0)"], "change_in_formation_energy_meV": [-110, -58, 0, 129, 256], "the_same_at_the_conduction_band_meV": [-149, -73, 0, 66, 125], "mean_distance_from_Al_to_its_6_nearest_O_Å": [1.96, 1.968, 1.976, 1.984, 1.993], "mean_distance_from_Zr_to_its_6_nearest_O_Å": [2.085, 2.091, 2.096, 2.102, 2.108]}, "charge_0": {"plane": ["(0 1 0)", "(0 1 0)", null, "(0 0 1)", "(0 0 1)"], "change_in_formation_energy_meV": [-145, -73, 0, 61, 121], "mean_distance_from_Zr_to_its_6_nearest_O_Å": [2.126, 2.132, 2.137, 2.144, 2.152], "mean_distance_from_Al_to_its_6_nearest_O_Å": [1.951, 1.959, 1.967, 1.976, 1.985]}, "charge_-1": {"plane": ["(0 1 0)", "(0 1 0)", null, "(1 0 0)", "(1 0 0)"], "change_in_formation_energy_meV": [-142, -69, 0, -21, -41], "mean_distance_from_Zr_to_its_5_nearest_O_Å": [2.12, 2.123, 2.126, 2.132, 2.137], "mean_distance_from_Al_to_its_6_nearest_O_Å": [1.947, 1.955, 1.964, 1.97, 1.977]}, "(+1/0)_between_different_centres_above_the_valence_band_eV": [5.062, 5.082, 5.098, 5.029, 4.963], "(0/-1)_above_the_valence_band_eV": [5.157, 5.157, 5.154, 5.072, 4.992]}, "uniaxial_stress_along_[1 1 0]_unless_another_is_named": {"strain_%": [-1.0, 0.0, 1.0], "stress_GPa": [-2.39, 0.0, 2.29], "volume_change_per_unit_strain": 0.43, "band_gap_eV": [5.704, 5.712, 5.688], "rise_of_the_valence_top_beyond_its_mean_slope_meV": [15, 0, 18], "charge_+1": {"direction": ["[1 1 0]", null, "[1 -1 0]"], "change_in_formation_energy_meV": [-26, 0, 42], "the_same_at_the_conduction_band_meV": [-35, 0, 18], "mean_distance_from_Al_to_its_6_nearest_O_Å": [1.973, 1.976, 1.979], "mean_distance_from_Zr_to_its_6_nearest_O_Å": [2.095, 2.096, 2.099]}, "charge_0": {"direction": ["[0 1 1]", null, "[0 1 -1]"], "change_in_formation_energy_meV": [-38, 0, 13], "mean_distance_from_Zr_to_its_6_nearest_O_Å": [2.134, 2.137, 2.138], "mean_distance_from_Al_to_its_6_nearest_O_Å": [1.965, 1.967, 1.97]}, "charge_-1": {"direction": ["[0 1 1]", null, "[0 1 -1]"], "change_in_formation_energy_meV": [-50, 0, -34], "mean_distance_from_Zr_to_its_5_nearest_O_Å": [2.122, 2.126, 2.126], "mean_distance_from_Al_to_its_6_nearest_O_Å": [1.962, 1.964, 1.966]}, "(+1/0)_between_different_centres_above_the_valence_band_eV": [5.086, 5.098, 5.068], "(0/-1)_above_the_valence_band_eV": [5.142, 5.154, 5.106]}}, "run_times": ["HSE06 relaxation and search for lower states of the perfect supercell, in the DFT code (160 atoms): 33 s on one H200.", "HSE06 relaxation and search for lower states, in the DFT code, 3 runs (160 atoms): 35 to 60 s each on one H100.", "HSE06 relaxations and searches for lower states under strain of the perfect supercell, in the DFT code, 8 runs (160 atoms): 65 to 115 s each on one H200.", "HSE06 relaxations and searches for lower states under strain, in the DFT code, 3 runs (160 atoms): 218 to 364 s each on one H100.", "DD-r²SCAN relaxation and search for lower states of the perfect supercell, in the DFT code (160 atoms): 51 s on one H200.", "DD-r²SCAN relaxation and search for lower states, in the DFT code, 3 runs (160 atoms): 51 to 92 s each on one H100.", "r²SCAN relaxation and search for lower states of the perfect supercell, in the DFT code (160 atoms): 311 s on 8 vCPUs (AMD EPYC).", "r²SCAN relaxation and search for lower states, in the DFT code, 3 runs (160 atoms): 449 to 911 s each on 8 vCPUs (AMD EPYC 9755)."]}